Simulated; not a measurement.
{"series": "Ordered monolayers: R = octadecyl; bare Ni(111); 3.85 molecules per nm²", "what_changes": "the head", "about": "These values are gathered from the members' own records, and the series may have further members that aren't given here. A pair of members is compared in the methods that have both. The methods disagree on it if two put it in opposite orders, each by more than any stated margin, and it's otherwise too close to tell if one is within that margin. Signs are counted likewise. A percentage is null where the mean size is within the margin. Agreement between methods doesn't show that they're right.", "quantities": [{"quantity": "the energy of the equation, per molecule, in eV", "methods_and_checks": ["Plane-wave PAW DFT in VASP 6.6.1, at 0 K with no vibrations. rev-vdW-DF2 relaxed the structures, and r²SCAN+rVV10, optB88-vdW and BEEF-vdW are single points on those. These calculations missed our marks against measured monolayers, as their changes of work function are off by 69 to 87%, mostly too negative, and their energies are unchecked. A second, harder search of 55 random layers found a packing over 0.1 eV lower for 3 of them, by up to 0.3 eV (16%). It moved their changes of work function, which depend strongly on the packing, by about 0.14 eV (12%) on average, and by up to 1.6 eV."], "members": [{"member": "R–COOH → RCOO* + ½ H₂", "rev-vdW-DF2": -2.31, "r²SCAN+rVV10": -2.62, "optB88-vdW": -3.01, "BEEF-vdW": -1.9}, {"member": "R–C≡CH → RCC* + ½ H₂", "rev-vdW-DF2": -3.36, "r²SCAN+rVV10": -3.41, "optB88-vdW": -3.81, "BEEF-vdW": -2.52}, {"member": "R–NH₂ → RNH₂*", "rev-vdW-DF2": -2.25, "r²SCAN+rVV10": -2.35, "optB88-vdW": -2.85, "BEEF-vdW": -1.59}, {"member": "R–PO(OH)₂ → RPO₃* + H₂", "note": "This layer is overcrowded: in rev-vdW-DF2 that of 3.21 per nm², at -2.18 eV a molecule, is lower even per area.", "rev-vdW-DF2": -1.81, "r²SCAN+rVV10": -2.3, "optB88-vdW": -2.55, "BEEF-vdW": -1.15}, {"member": "R–PO(OH)₂ → RPO₃H* + ½ H₂", "rev-vdW-DF2": -2.81, "r²SCAN+rVV10": -3.24, "optB88-vdW": -3.57, "BEEF-vdW": -2.07}, {"member": "R–SH → RS* + ½ H₂", "rev-vdW-DF2": -3.1, "r²SCAN+rVV10": -3.22, "optB88-vdW": -3.62, "BEEF-vdW": -2.3}], "agreement": {"margin": 0.1, "all methods": {"on_each_member's_sign": {"agree": 6, "disagree": 0}, "on_each_pair's_order": {"agree": 12, "disagree": 0, "too_close_to_tell": 3}}, "r²SCAN+rVV10 against rev-vdW-DF2": {"on_each_member's_sign": {"agree": 6, "disagree": 0}, "on_each_pair's_order": {"agree": 12, "disagree": 0, "too_close_to_tell": 3}, "mean_difference": -0.25, "mean_absolute_difference_as_percent_of_the_mean_size": 9.6, "mean_absolute_difference_in_changes_between_members_as_percent_of_their_mean_size": 31.3}, "optB88-vdW against rev-vdW-DF2": {"on_each_member's_sign": {"agree": 6, "disagree": 0}, "on_each_pair's_order": {"agree": 13, "disagree": 0, "too_close_to_tell": 2}, "mean_difference": -0.628, "mean_absolute_difference_as_percent_of_the_mean_size": 24.1, "mean_absolute_difference_in_changes_between_members_as_percent_of_their_mean_size": 21.4}, "BEEF-vdW against rev-vdW-DF2": {"on_each_member's_sign": {"agree": 6, "disagree": 0}, "on_each_pair's_order": {"agree": 14, "disagree": 0, "too_close_to_tell": 1}, "mean_difference": 0.685, "mean_absolute_difference_as_percent_of_the_mean_size": 26.3, "mean_absolute_difference_in_changes_between_members_as_percent_of_their_mean_size": 24.5}}}, {"quantity": "the change of work function, in eV", "methods_and_checks": ["Plane-wave PAW DFT in VASP 6.6.1, at 0 K with no vibrations. rev-vdW-DF2 relaxed the structures, and r²SCAN+rVV10, optB88-vdW and BEEF-vdW are single points on those. These calculations missed our marks against measured monolayers, as their changes of work function are off by 69 to 87%, mostly too negative, and their energies are unchecked. A second, harder search of 55 random layers found a packing over 0.1 eV lower for 3 of them, by up to 0.3 eV (16%). It moved their changes of work function, which depend strongly on the packing, by about 0.14 eV (12%) on average, and by up to 1.6 eV."], "members": [{"member": "R–COOH → RCOO* + ½ H₂", "rev-vdW-DF2": -1.35, "r²SCAN+rVV10": -1.25, "optB88-vdW": -1.31, "BEEF-vdW": -1.19}, {"member": "R–C≡CH → RCC* + ½ H₂", "rev-vdW-DF2": -1.41, "r²SCAN+rVV10": -1.25, "optB88-vdW": -1.35, "BEEF-vdW": -1.24}, {"member": "R–NH₂ → RNH₂*", "rev-vdW-DF2": -2.8, "r²SCAN+rVV10": -2.73, "optB88-vdW": -2.76, "BEEF-vdW": -2.71}, {"member": "R–PO(OH)₂ → RPO₃* + H₂", "note": "This layer is overcrowded: in rev-vdW-DF2 that of 3.21 per nm², at -2.18 eV a molecule, is lower even per area.", "rev-vdW-DF2": -0.72, "r²SCAN+rVV10": -0.33, "optB88-vdW": -0.65, "BEEF-vdW": -0.45}, {"member": "R–PO(OH)₂ → RPO₃H* + ½ H₂", "rev-vdW-DF2": -1.16, "r²SCAN+rVV10": -1.07, "optB88-vdW": -1.09, "BEEF-vdW": -0.98}, {"member": "R–SH → RS* + ½ H₂", "rev-vdW-DF2": -1.82, "r²SCAN+rVV10": -1.76, "optB88-vdW": -1.79, "BEEF-vdW": -1.66}], "agreement": {"margin": 0.3, "all methods": {"on_each_member's_sign": {"agree": 6, "disagree": 0}, "on_each_pair's_order": {"agree": 12, "disagree": 0, "too_close_to_tell": 3}}, "r²SCAN+rVV10 against rev-vdW-DF2": {"on_each_member's_sign": {"agree": 6, "disagree": 0}, "on_each_pair's_order": {"agree": 12, "disagree": 0, "too_close_to_tell": 3}, "mean_difference": 0.145, "mean_absolute_difference_as_percent_of_the_mean_size": 9.4, "mean_absolute_difference_in_changes_between_members_as_percent_of_their_mean_size": 15.5}, "optB88-vdW against rev-vdW-DF2": {"on_each_member's_sign": {"agree": 6, "disagree": 0}, "on_each_pair's_order": {"agree": 12, "disagree": 0, "too_close_to_tell": 3}, "mean_difference": 0.0517, "mean_absolute_difference_as_percent_of_the_mean_size": 3.3, "mean_absolute_difference_in_changes_between_members_as_percent_of_their_mean_size": 2.5}, "BEEF-vdW against rev-vdW-DF2": {"on_each_member's_sign": {"agree": 6, "disagree": 0}, "on_each_pair's_order": {"agree": 12, "disagree": 0, "too_close_to_tell": 3}, "mean_difference": 0.172, "mean_absolute_difference_as_percent_of_the_mean_size": 11.1, "mean_absolute_difference_in_changes_between_members_as_percent_of_their_mean_size": 7.8}}}]}